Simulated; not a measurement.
{"formula": "Sc5Ir2Sn4", "space_group": "Pbam", "property": "plasma frequency and Fermi velocity", "method": {"name": "r²SCAN", "program": "The DFT code and BoltzTraP2 26.3.1", "known_error": "In our tests on 28 metals, its plasma frequencies missed the measured ones by 13% in the median and were mostly too high, most of all in the magnets Fe and FeSn, at 1.7 and 2.6 times the measured."}, "notes": ["BoltzTraP2 interpolated the bands from 920 irreducible k-points. The sums over the Fermi surface are at 300 K, without spin–orbit coupling. The plasma frequency is Drude's, unscreened. All electrons are taken to have one mean free path λ, which isn't calculated. Correlations that make electrons heavier are left out.", "These are the figures of the magnetic order that is given, and can change much with that order.", "The remaining notes are on the crystal's structure and ground state.", "r²SCAN can give a metal moments that are too large, or that the real one lacks, and can choose the wrong order."], "caution": "The crystal's structure or ground state is in some doubt; see the notes after the results.", "values": {"plasma_frequency_eV": 3.46, "rms_fermi_velocity_1e5_m_per_s": 4.82, "resistivity_times_mean_free_path_1e-16_ohm_m2": 21.6, "lowest_plasma_frequency_eV": 1.54, "highest_plasma_frequency_eV": 4.85, "resistivity_times_mean_free_path_along_best_axis_1e-16_ohm_m2": 12.4, "resistivity_times_mean_free_path_along_worst_axis_1e-16_ohm_m2": 75.0}, "structure": {"cell": {"a": 7.706, "b": 17.344, "c": 3.378}, "sites": [["Sc", "2a", 0, 0, 0], ["Sc", "4g", 0.1286, 0.418, 0], ["Sc", "4g", 0.24, 0.2189, 0], ["Ir", "4h", 0.031, 0.3071, 0.5], ["Sn", "4h", 0.0855, 0.8467, 0.5], ["Sn", "4h", 0.2008, 0.5667, 0.5]], "relaxed_in": "r²SCAN", "starting_structure": "a guess, made by putting other elements into another crystal's structure, and relaxing or resizing it with learned potentials"}, "ground_state": {"method": "r²SCAN", "program": "dft", "energy_above_hull_meV_per_atom": 8, "magnetic_order": "antiferromagnetic", "kind_of_order_is_decided_in_this_method": false}, "notes_on_the_results": {"notes": ["The plasma frequency is 4.85 eV along c, 3.16 along a and 1.54 along b, with a root mean square of 3.46. On their own k-mesh, these sums have 0.40 states per eV and atom at the Fermi level.", "The resistivity times λ is 12.4 × 10⁻¹⁶ Ω m² along c, 22.3 along a and 75.0 along b, with a harmonic mean of 21.6.", "The remaining notes are on the crystal's structure and ground state.", "The magnetic order is undecided, since the lowest states are too close to rank with confidence."]}, "run_times": {"this_property": ["r²SCAN single point with band energies, 9 runs (22 atoms, 200 k-points, spin-polarised): from 66 s (bands at 136 k-points) to 7.8 min (bands at 333 k-points) on 16 vCPUs, summing to 39 min.", "BoltzTraP2, band interpolation and Boltzmann transport, 4 runs (22 atoms, 28 bands): from 6 s (55 irreducible k-points) to 10 s (920 irreducible k-points) on 4 vCPUs (AMD EPYC), summing to 28 s.", "Together these used 10 vCPU-hours."]}}